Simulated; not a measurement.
{"series": "Local modes of an interstitial atom in α-Al₂O₃", "what_changes": "the atom, with its charge", "about": "These values are gathered from the members' own records, and the series may have further members that aren't given here. A pair of members is compared in the methods that have both. The methods disagree on it if two put it in opposite orders, each by more than any stated margin, and it's otherwise too close to tell if one is within that margin. Signs are counted likewise. A percentage is null where the mean size is within the margin. Agreement between methods doesn't show that they're right.", "quantities": [{"quantity": "the harmonic wavenumber of the highest local vibrational mode of the defect's light atoms and their neighbours, in cm⁻¹", "methods_and_checks": [{"for": ["H_i(+1)", "H_i(-1)"], "about": "Plane-wave PAW DFT in VASP, by finite displacements, in cells of 64 to 224 sites. Each method relaxes the defect itself, on one fixed lattice. A mode counts as local only outside the host's phonon bands, so a defect with none may still vibrate faster than one whose mode lies in a gap between them. Another method's value is for the mode that is highest in r²SCAN, though it may not be that method's own highest. It's r²SCAN's value times their ratio, which may be from a smaller cell or fewer k-points. A small v is a vacancy. For modes of H, r²SCAN passed a check against 43 measured lines, mostly stretches, in Si, Ge, III–V and II–VI compounds and oxides. Taking the anharmonic fundamental where one is given, it was 3.3% off on average and 12% at worst, and its changes between defects in one host were 15% off, with the right sign in all 61 that were over 3%. Ten of those stretches have only a harmonic value, which was 5% too high on average. With the same anharmonic shifts, HSE06 was about 4% off (mostly too high), PBEsol 6% (mostly too low) and RPBE 3%."}, {"for": ["C_i(0)", "N_i(-1)", "N_i(0)", "O_i(+1)", "O_i(-2)", "O_i(0)", "Al_i(+1)", "Al_i(+3)", "Al_i(-1)"], "about": "Plane-wave PAW DFT in VASP, by finite displacements, in cells of 64 to 224 sites. Each method relaxes the defect itself, on one fixed lattice. A mode counts as local only outside the host's phonon bands, so a defect with none may still vibrate faster than one whose mode lies in a gap between them. Another method's value is for the mode that is highest in r²SCAN, though it may not be that method's own highest. It's r²SCAN's value times their ratio, which may be from a smaller cell or fewer k-points. A small v is a vacancy. For modes of heavier atoms, r²SCAN passed a check against 45 measured lines in semiconductors, with none in an oxide. It found no mode for one. Its harmonic values of the rest were 2.0% off on average and 9% at worst, and its changes between defects in one host were 8% off, with the right sign in 269 of the 270 that were over 3%. HSE06 was about 2% off, and PBEsol and RPBE 3 to 4% too low."}], "members": [{"member": "H_i(+1)", "note": "In r²SCAN it lies 257% above the host's phonon bands. The light atom with the largest share is H (94%), which is nearest to O at 1.00 Å.", "r²SCAN": 3131.0, "HSE06": 3223.0, "PBEsol": 2821.0, "RPBE": 3013.0}, {"member": "H_i(-1)", "note": "In r²SCAN it lies 151% above the host's phonon bands. The light atom with the largest share is H (98%), which is nearest to Al at 1.65 Å and Al at 1.65 Å.", "r²SCAN": 2198.0, "HSE06": 2185.0, "PBEsol": 2121.0, "RPBE": 2151.0}, {"member": "C_i(0)", "note": "In r²SCAN it lies 57% above the host's phonon bands. The light atom with the largest share is C (55%), which is nearest to O at 1.31 Å and Al at 1.91 Å.", "r²SCAN": 1380.0, "HSE06": 1450.0, "PBEsol": 1350.0, "RPBE": 1338.0}, {"member": "N_i(-1)", "note": "In r²SCAN it lies 18% above the host's phonon bands. The light atom with the largest share is N (37%), which is nearest to O at 1.49 Å and Al at 1.84 Å.", "r²SCAN": 1033.0, "HSE06": 1080.0, "PBEsol": 1003.0, "RPBE": 998.0}, {"member": "N_i(0)", "note": "In r²SCAN it lies 51% above the host's phonon bands. The light atom with the largest share is N (50%), which is nearest to O at 1.33 Å and Al at 1.87 Å.", "r²SCAN": 1322.0, "HSE06": 1417.0, "PBEsol": 1284.0, "RPBE": 1264.0}, {"member": "O_i(+1)", "note": "In r²SCAN it lies 26% above the host's phonon bands. The light atom with the largest share is O (48%), which is nearest to O at 1.36 Å and Al at 1.75 Å.", "r²SCAN": 1106.0, "HSE06": 1226.0, "PBEsol": 1081.0, "RPBE": 1065.0}, {"member": "O_i(-2)", "note": "In r²SCAN it lies 12% above the host's phonon bands. The light atom with the largest share is O (24%), which is nearest to Al at 1.86 Å and Al at 1.87 Å.", "r²SCAN": 982.0, "HSE06": 977.0, "PBEsol": 953.0, "RPBE": 964.0}, {"member": "O_i(0)", "note": "In r²SCAN it lies 16% above the host's phonon bands. The light atom with the largest share is O (48%), which is nearest to O at 1.46 Å and Al at 1.85 Å.", "r²SCAN": 1018.0, "HSE06": 1101.0, "PBEsol": 972.0, "RPBE": 968.0}, {"member": "Al_i(+1)", "note": "In r²SCAN no such mode was found."}, {"member": "Al_i(+3)", "note": "In r²SCAN no such mode was found."}, {"member": "Al_i(-1)", "note": "In r²SCAN no such mode was found. Its form may be metastable in r²SCAN."}], "agreement": {"margin": 10.0, "all methods": {"on_each_member's_sign": {"agree": 8, "disagree": 0}, "on_each_pair's_order": {"agree": 26, "disagree": 1, "too_close_to_tell": 1}}, "HSE06 against r²SCAN": {"on_each_member's_sign": {"agree": 8, "disagree": 0}, "on_each_pair's_order": {"agree": 27, "disagree": 1}, "mean_difference": 61.1, "mean_absolute_difference_as_percent_of_the_mean_size": 4.3, "mean_absolute_difference_in_changes_between_members_as_percent_of_their_mean_size": 7.1}, "PBEsol against r²SCAN": {"on_each_member's_sign": {"agree": 8, "disagree": 0}, "on_each_pair's_order": {"agree": 28, "disagree": 0}, "mean_difference": -73.1, "mean_absolute_difference_as_percent_of_the_mean_size": 4.8, "mean_absolute_difference_in_changes_between_members_as_percent_of_their_mean_size": 10.3}, "RPBE against r²SCAN": {"on_each_member's_sign": {"agree": 8, "disagree": 0}, "on_each_pair's_order": {"agree": 27, "disagree": 0, "too_close_to_tell": 1}, "mean_difference": -51.1, "mean_absolute_difference_as_percent_of_the_mean_size": 3.4, "mean_absolute_difference_in_changes_between_members_as_percent_of_their_mean_size": 3.8}}}]}